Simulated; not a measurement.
{"formula": "Ca4Mg4Ru3H22", "space_group": "P-43m", "property": "effective masses", "method": {"name": "r²SCAN without spin–orbit coupling or phonons, as the bare bands' conductivity masses, averaged over each edge's carriers at 300 K", "program": "The DFT code and BoltzTraP2 26.3.1"}, "notes": ["The distance to the next band is the least at one k-point, among the states within 0.1 eV of the edge.", "Spin–orbit coupling splits a degenerate valence top, and in our tests on nine cubic crystals made the holes' density-of-states mass 1.8 times lighter.", "The remaining notes are on the crystal's structure and ground state.", "The gap in r²SCAN is typically 20 to 30% too narrow, by our tests."], "caution": "Some of these results are doubtful; see the notes after them.", "values": {"electron_mass_mₑ": 0.67, "electron_density_of_states_mass_mₑ": 0.67, "effective_density_of_conduction_states_at_300_K_per_cm3": 1.4e+19, "conduction_bottom_at": "Γ", "distance_to_the_next_conduction_band_eV": 0.11, "hole_mass_mₑ": 9.8, "hole_density_of_states_mass_mₑ": 22, "effective_density_of_valence_states_at_300_K_per_cm3": 2.5e+21, "valence_top_at": "Γ", "distance_to_the_next_valence_band_eV": 0.0}, "structure": {"cell": {"a": 6.809}, "sites": [["Ca", "4e", 0.2042, 0.2042, 0.2042], ["Mg", "4e", 0.7119, 0.7119, 0.7119], ["Ru", "3c", 0, 0.5, 0.5], ["H", "4e", 0.8705, 0.8705, 0.8705], ["H", "6g", 0.2468, 0.5, 0.5], ["H", "12h", 0.2523, 0.5, 0]], "relaxed_in": "r²SCAN", "starting_structure": "a guess, made by putting other elements into another crystal's structure, and relaxing or resizing it with learned potentials"}, "ground_state": {"method": "r²SCAN", "program": "dft", "energy_above_hull_meV_per_atom": 0, "magnetic_order": "none"}, "notes_on_the_results": {"notes": ["Three bands meet at the valence top, to within 5 meV."], "on_the_method": {"known_error": "We have no test on bands as narrow as its holes', whose masses depend strongly on the functional, and whose real carriers often hop as small polarons."}}, "run_times": {"this_property": ["r²SCAN single point with band energies, 5 runs (33 atoms, 32 k-points): from 9 s (bands at 19 k-points) to 95 s (bands at 320 k-points) on 16 vCPUs (Intel Xeon), summing to 4.1 min.", "BoltzTraP2, band interpolation and Boltzmann transport (33 atoms, 12 bands, 189 irreducible k-points): 4 s on 4 vCPUs (Intel Xeon).", "Together these used 66 vCPU-minutes."]}}